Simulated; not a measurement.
{"formula": "YOsGeSi", "space_group": "P2_1/m", "property": "plasma frequency and Fermi velocity", "method": {"name": "r²SCAN", "program": "The DFT code and BoltzTraP2 26.3.1", "known_error": "In our tests on 28 metals, its plasma frequencies missed the measured ones by 13% in the median and were mostly too high, most of all in the magnets Fe and FeSn, at 1.7 and 2.6 times the measured."}, "notes": ["BoltzTraP2 interpolated the bands from 408 irreducible k-points. The sums over the Fermi surface are at 300 K, without spin–orbit coupling. The plasma frequency is Drude's, unscreened. All electrons are taken to have one mean free path λ, which isn't calculated. Correlations that make electrons heavier are left out."], "structure": {"cell": {"a": 4.417, "b": 4.139, "c": 8.243, "beta": 100.5}, "sites": [["Y", "2e", 0.1157, 0.25, 0.2109], ["Os", "2e", 0.3793, 0.25, 0.6099], ["Ge", "2e", 0.4193, 0.25, 0.9046], ["Si", "2e", 0.8359, 0.25, 0.5027]], "relaxed_in": "r²SCAN", "starting_structure": "a guess, made by putting other elements into another crystal's structure, and relaxing or resizing it with learned potentials"}, "values": {"plasma_frequency_eV": 3.62, "rms_fermi_velocity_1e5_m_per_s": 5.43, "resistivity_times_mean_free_path_1e-16_ohm_m2": 23.0, "lowest_plasma_frequency_eV": 2.51, "highest_plasma_frequency_eV": 4.17, "resistivity_times_mean_free_path_along_best_axis_1e-16_ohm_m2": 18.4, "resistivity_times_mean_free_path_along_worst_axis_1e-16_ohm_m2": 41.1}, "ground_state": {"method": "r²SCAN", "program": "dft", "energy_above_hull_meV_per_atom": 0, "magnetic_order": "none"}, "notes_on_the_results": {"notes": ["The plasma frequency is 4.17 eV at 3° from a, 3.94 along b and 2.51 at 3° from the normal to the ab plane, with a root mean square of 3.62. On their own k-mesh, these sums have 0.31 states per eV and atom at the Fermi level.", "The resistivity times λ is 18.4 × 10⁻¹⁶ Ω m² along a, 19.3 along b and 41.1 normal to the ab plane, with a harmonic mean of 23.0."]}, "run_times": {"this_property": ["r²SCAN single point with band energies, 3 runs (8 atoms, 320 k-points): from 7 s (bands at 155 k-points) to 21 s (bands at 320 k-points) on 16 vCPUs, summing to 39 s.", "BoltzTraP2, band interpolation and Boltzmann transport, 2 runs (8 atoms, 4 bands): 4 s (155 irreducible k-points) and 4 s (408 irreducible k-points) on 4 vCPUs (AMD EPYC).", "Together these used 11 vCPU-minutes."]}}